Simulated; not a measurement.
{"formula": "Fr2KScBr6", "space_group": "Fm-3m", "property": "orbital make-up of the electronic states", "method": {"name": "r²SCAN+rVV10, with Löwdin's projections of the states", "program": "our DFT code", "known_error": "In our tests on 61 crystals, our DFT code and VASP agreed within 0.05 eV on a centre and 1 point on a share nine times in ten, but another choice of orbitals often changes a share by 10 to 60% of itself, and typically moves a centre by 0.1 eV, or by 0.3 for an early metal's d and 0.7 for a metal's p."}, "notes": ["Our DFT code projects the states on free atoms' orbitals, made orthogonal by Löwdin's method, and our own script averages over energy, so counts and shares are approximate.", "A shell's centre is the mean energy of the middle 80% of its filled states, over all its element's atoms, and its marks are the means around their 10% and 90% points. Its count includes its share of the bonds, so a formally empty shell has one too.", "Energies are from the valence-band top, and states are counted down to −17 eV. A shell may have gaps between its marks, so its centre is a mean and needn't be a level. Weight in a distant band can pull a mark far out, and the centre too.", "The shares of the highest filled and the lowest empty state are means over any states that are degenerate with them. Those within 0.3 eV can differ, since a flatter band nearby can outweigh that state.", "The rest of the states lies in shells that aren't named, such as most elements' outer s, or in no orbital, as between the atoms. Most metals' empty p shells aren't projected on, so their neighbours' counts and shares take in part of that weight.", "The d shell of Sc is wide enough to take in part of the neighbours' states, so its weight in the filled states can be too high.", "These states are calculated without spin–orbit coupling, which would split Br 4p.", "The remaining notes are on the crystal's structure and ground state.", "Nearly all the compounds of Fr from which the hull is built are copies of like elements' compounds, so a missing competing phase is likelier than usual.", "The gap of a halide in r²SCAN+rVV10 is typically 25 to 35% too narrow, by our tests."], "structure": {"cell": {"a": 11.41}, "sites": [["Fr", "8c", 0.25, 0.25, 0.25], ["K", "4a", 0, 0, 0], ["Sc", "4b", 0.5, 0.5, 0.5], ["Br", "24e", 0.269, 0, 0]], "relaxed_in": "r²SCAN+rVV10", "starting_structure": "a guess, made by putting other elements into another crystal's structure, with its cell estimated from like compounds, by learned potentials and a fit to DFT's volumes"}, "values": {"filled_shells": {"K 3p": {"electrons_per_atom": 6.0, "centre_eV": -11.7, "lower_mark_eV": -12.1, "upper_mark_eV": -11.7}, "Sc 3d": {"electrons_per_atom": 1.5, "centre_eV": null, "lower_mark_eV": null, "upper_mark_eV": -1.5}, "Br 4p": {"electrons_per_atom": 5.6, "centre_eV": -1.11, "lower_mark_eV": -2.1, "upper_mark_eV": -0.2}}, "shares_within_0.3_eV_of_the_valence_band_top_percent": {"Br 4p": 99, "the rest": 1}, "shares_within_0.3_eV_of_the_conduction_band_bottom_percent": {"Sc 3d": 86, "Br 4p": 9, "the rest": 5}, "shares_of_the_highest_filled_state_percent": {"Br 4p": 100}, "shares_of_the_lowest_empty_state_percent": {"Sc 3d": 86, "Br 4p": 5, "the rest": 9}}, "ground_state": {"method": "r²SCAN+rVV10", "program": "our DFT code", "energy_above_hull_meV_per_atom": 4, "magnetic_order": "none"}, "notes_on_the_results": {"notes": ["Part of Sc 3d lies far down, among the s bands, which pull its lower mark down to −8.7 eV, and can pull its centre too, which comes out at −1.91 eV, so neither is given as a value.", "The highest energy at which K 3p holds most of the states is −11.68 eV, and the next band begins 6.05 eV above that."]}, "run_times": {"this_property": ["Our DFT code, r²SCAN+rVV10 single point with density of states (10 atoms, 4×4×4 k-mesh, 9×9×9 k-mesh for the density of states): 21 s on 16 vCPUs (Intel Xeon)."]}}